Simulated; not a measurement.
{"material": "F-43m BN(110) on R-3m BaTiF₆(10-10)", "family": "junctions of semiconductors and insulators", "design": {"substrate": "BaTiF6", "film": "BN F-43m", "fit": 1}, "method": "One abrupt interface between two stoichiometric slabs in vacuum, at 0 K, with the film strained to the substrate. Indices are on the axes of each space group's standard setting. Each crystal was relaxed beforehand in r²SCAN+rVV10 in VASP. The learned potential PET-MAD ranked its faces and endings, and with D3 chose the arrangement, and but for magnetic metals and some other magnets set the film's thinning and inner displacements and each slab's far face, which DFT holds as they are. r²SCAN+rVV10 in our DFT code (PAW, 480 eV, dipole correction) relaxed up to 6 Å on each side of the interface, and the same atoms of each slab alone, for up to three pairs of endings. The values are those of the pair with the highest work of separation less the cost of its two cuts, which is the potential's less what the bare slabs gain in DFT. Band edges are those of the unstrained bulk crystals in HSE06, plus any spin–orbit shift from r²SCAN in VASP, lined up by the atoms' potentials in each slab's middle, and followed to the interface along any field there.", "check_against_measurements": {"summary": "The valence offsets were compared with published measurements on 103 pairs, whatever face was measured, and the conduction offsets on 40, many of them derived from measured gaps. They were 0.91 and 0.93 eV off (root mean square). Half of the valence offsets were within 0.38 eV, but 19 missed by over 1 eV, and the worst by 3.9 eV. Sorted afterwards, those with a face that is said to be made neutral by a partly filled plane, or with a warning of a field, did no better than predicting no change, and those with a gap of over 6 eV were about 1.2 eV off. The work and the dipole are unchecked. About a fifth of the library was added after this comparison: most of its magnets, ordered alloys and semimetals, every crystal of over 24 atoms, and those with Pr, Nd or a noble gas.", "properties": {"valence offset": {"bar": "missed, with a mean error in a change of 0.92 eV, against a bar of 0.35 and 1.76 for predicting no change", "least_change_taken_as_resolved": "0.95 eV"}, "conduction offset": {"bar": "missed, with a mean error in a change of 0.70 eV, against a bar of 0.35 and 1.42 for predicting no change", "least_change_taken_as_resolved": "0.95 eV"}}}, "known_limit": "Our DFT code often warns that a k-mesh, which is shifted off Γ, lacks the crystal's symmetry. For 107 bulk crystals with that warning, the HSE06 gaps were within 0.1 eV of VASP's. Its effect on the slabs is untested.", "warnings": ["Nothing tests how far the two crystals would react in time, or whether this interface could be grown. Other faces, endings or oxygen contents can give very different values."], "caution": "Some of these results are doubtful; see the notes after them.", "substrate": {"formula": "BaTiF6", "space_group": "R-3m", "lattice_lengths_A": [7.346, 7.346, 7.177], "face": "(10-10)", "cells_in_the_ending": 1, "outer_planes_before_relaxing": "F, F₂ at 0.7 Å, BaTi at 1.5 Å, F₃ at 2.2 Å (the cut goes through a plane of F₃, and leaves it partly filled, with F)", "on_the_relaxed_bare_face": "each element's outermost atom lies at a depth of 0.0 Å for F, 1.3 Å for Ti and 1.6 Å for Ba", "hse06_gap_eV": 6.64, "r2scan_rvv10_gap_without_spin_orbit_coupling_eV": 4.98, "spin_orbit_coupling_included": true, "bare_ionisation_energy_eV": 10.59, "bare_electron_affinity_eV": 3.95}, "film": {"formula": "BN", "space_group": "F-43m", "lattice_lengths_A": [3.611, 3.611, 3.611], "face": "(110)", "cells_in_the_ending": 1, "outer_planes_before_relaxing": "BN, BN at 1.3 Å, BN at 2.6 Å", "on_the_relaxed_bare_face": "each element's outermost atom lies at a depth of 0.0 Å for N and 0.2 Å for B", "note": "The lattice lengths are the unstrained crystal's, and the bare levels the strained film's.", "hse06_gap_eV": 5.79, "r2scan_rvv10_gap_without_spin_orbit_coupling_eV": 4.96, "spin_orbit_coupling_included": false, "bare_ionisation_energy_eV": 7.87, "bare_electron_affinity_eV": 2.08}, "fit": "6 cells of BN(110) on 1 of BaTiF₆(10-10), with [001] along [0001], in 52.7 Å² and 204 atoms; the film is strained by −0.6% and −4.1% in the plane and +0.1% along its normal", "values": {"valence_offset_eV": 4.31, "conduction_offset_eV": 3.47, "work_of_separation_J_per_m2": 0.62, "shortest_distance_across_A": 1.49, "interface_dipole_eV": 1.59, "alignment": "staggered (type II), with the lower conduction edge in BaTiF₆ and the higher valence edge in BN"}, "standard_errors": {}, "definitions": {"valence_offset_eV": "The film's valence edge less the substrate's.", "conduction_offset_eV": "The film's conduction edge less the substrate's.", "work_of_separation_J_per_m2": "The energy to part the interface into two relaxed slabs, with the film still strained.", "shortest_distance_across_A": "The shortest distance between an atom of the substrate and one of the film.", "interface_dipole_eV": "How far joining raises the film's levels against the substrate's, from where a common vacuum level puts them."}, "search": ["the learned potential PET-MAD, with D3's dispersion, relaxed 32 placings, and has a work of separation of 0.83 J/m² for this one", "BaTiF₆ ends, before relaxing and in one cell of its face, in F, F₂ at 0.7 Å, BaTi at 1.5 Å, F₃ at 2.2 Å (the cut goes through a plane of F₃, and leaves it partly filled, with F)", "BN ends, before relaxing and in one cell of its face, in BN, BN at 1.3 Å, BN at 2.6 Å"], "other_endings": [], "bonding": "shortest distance across 1.49 Å (B–F, the film's atom first); contacts within 1.17 times their covalent radii and 0.7 Å of both atoms' shortest: B–F 3.8 per nm² at 1.49–1.55 Å, N–Ti 1.9 per nm² at 2.13 Å, B–Ti 1.9 per nm² at 2.72 Å, N–Ba 1.9 per nm² at 2.75 Å, B–Ba 1.9 per nm² at 3.33 Å", "structure": {"cell_A": [[7.177, 0.0, 0.0], [0.0, 7.346, 0.0], [0.0, 0.0, 48.0]], "symbols": "F F F Ba Ti F F F F F F Ba Ti F F F F F F Ba Ti F F F F F F Ba Ti F F F F F F Ba Ti F F F F F F Ba Ti F F F F F F Ba Ti F F F F F F Ba Ti F F F F F F Ba Ti F F F B N B N B N B N B N B N B N B N B N B N B N B N B N B N B N B N B N B N B N B N B N B N B N B N B N B N B N B N B N B N B N B N B N B N B N B N B N B N B N B N B N B N B N B N B N B N B N B N B N B N B N B N B N B N B N B N B N B N B N B N B N B N B N B N B N B N", "substrate_atoms": 72, "positions_from_the_learned_potential_A": [[4.72, 0.0, 7.08], [7.17, 1.25, 7.74], [0.01, 6.11, 7.74], [2.39, 0.0, 8.69], [6.0, 0.0, 8.41], [7.14, 3.68, 9.25], [4.88, 6.01, 9.23], [4.88, 1.34, 9.23], [2.31, 4.94, 9.78], [2.31, 2.41, 9.78], [7.06, 0.0, 10.01], [4.8, 3.68, 10.66], [1.18, 3.68, 10.6], [2.44, 0.0, 11.33], [0.13, 2.38, 11.44], [0.13, 4.97, 11.44], [4.7, 1.29, 12.05], [4.7, 6.06, 12.05], [2.38, 3.68, 12.06], [7.16, 0.0, 12.75], [3.59, 7.35, 12.83], [4.85, 3.67, 13.44], [2.46, 6.05, 13.56], [2.46, 1.29, 13.56], [7.11, 4.97, 14.18], [7.11, 2.38, 14.18], [4.72, 7.35, 14.3], [2.39, 3.67, 14.93], [5.98, 3.67, 14.93], [0.07, 7.35, 15.56], [4.85, 2.38, 15.68], [4.85, 4.97, 15.68], [2.33, 1.29, 16.3], [2.33, 6.05, 16.3], [7.11, 3.67, 16.42], [4.78, 7.35, 17.05], [1.2, 7.35, 17.05], [2.46, 3.67, 17.68], [0.07, 6.05, 17.8], [0.07, 1.29, 17.8], [4.72, 4.97, 18.42], [4.72, 2.38, 18.42], [2.33, 7.35, 18.54], [0.0, 3.67, 19.17], [3.59, 3.67, 19.17], [4.85, 7.35, 19.8], [2.46, 2.38, 19.92], [2.46, 4.97, 19.92], [7.11, 1.29, 20.54], [7.11, 6.05, 20.54], [4.72, 3.67, 20.66], [2.41, 0.01, 21.23], [6.0, 7.34, 21.26], [0.0, 3.73, 22.02], [4.9, 6.05, 22.07], [4.89, 1.24, 22.14], [2.23, 5.06, 22.8], [2.2, 2.4, 22.66], [0.04, 7.34, 22.72], [4.71, 3.64, 23.34], [1.15, 3.71, 23.52], [2.74, 0.31, 24.54], [7.1, 2.45, 24.25], [7.17, 4.96, 24.32], [4.81, 1.08, 25.8], [4.37, 5.79, 24.85], [2.34, 3.56, 24.9], [0.12, 0.07, 25.33], [3.66, 7.0, 26.01], [2.08, 6.03, 26.36], [2.0, 1.21, 26.8], [5.42, 6.14, 26.88], [2.75, 3.65, 40.68], [3.43, 4.87, 40.92], [4.36, 4.87, 39.66], [5.24, 3.65, 39.64], [6.15, 3.65, 38.32], [3.46, 4.87, 38.34], [4.35, 4.87, 37.07], [5.26, 3.65, 37.07], [2.56, 3.65, 35.79], [3.46, 4.87, 35.79], [4.35, 4.87, 34.51], [5.26, 3.65, 34.51], [6.15, 3.65, 33.24], [3.46, 4.87, 33.24], [4.35, 4.87, 31.96], [5.26, 3.65, 31.96], [6.16, 3.65, 30.71], [3.46, 4.87, 30.7], [4.37, 4.88, 29.39], [5.25, 3.65, 29.41], [6.34, 3.66, 28.36], [3.45, 4.87, 28.16], [6.33, 3.65, 40.68], [7.01, 4.87, 40.92], [0.77, 4.87, 39.66], [1.65, 3.65, 39.64], [2.56, 3.65, 38.32], [7.05, 4.87, 38.34], [0.76, 4.87, 37.07], [1.67, 3.65, 37.07], [6.15, 3.65, 35.79], [7.05, 4.87, 35.79], [0.76, 4.87, 34.51], [1.67, 3.65, 34.51], [2.56, 3.65, 33.24], [7.05, 4.87, 33.24], [0.76, 4.87, 31.96], [1.67, 3.65, 31.96], [2.56, 3.65, 30.7], [7.06, 4.87, 30.69], [0.76, 4.88, 29.35], [1.66, 3.65, 29.38], [2.78, 3.64, 28.36], [7.02, 4.87, 28.14], [2.75, 6.1, 40.68], [3.43, 7.32, 40.92], [4.36, 7.32, 39.66], [5.24, 6.1, 39.64], [6.15, 6.1, 38.32], [3.46, 7.32, 38.34], [4.35, 7.32, 37.07], [5.26, 6.1, 37.07], [2.56, 6.1, 35.79], [3.46, 7.32, 35.79], [4.35, 7.32, 34.51], [5.26, 6.1, 34.51], [6.15, 6.1, 33.24], [3.46, 7.32, 33.24], [4.35, 7.32, 31.96], [5.26, 6.1, 31.96], [6.15, 6.1, 30.68], [3.46, 7.32, 30.68], [4.37, 7.31, 29.38], [5.25, 6.1, 29.41], [6.21, 6.1, 28.16], [3.45, 7.3, 28.12], [6.33, 6.1, 40.68], [7.01, 7.32, 40.92], [0.77, 7.32, 39.66], [1.65, 6.1, 39.64], [2.56, 6.1, 38.32], [7.05, 7.32, 38.34], [0.76, 7.32, 37.07], [1.67, 6.1, 37.07], [6.15, 6.1, 35.79], [7.05, 7.32, 35.79], [0.76, 7.32, 34.51], [1.67, 6.1, 34.51], [2.56, 6.1, 33.24], [7.05, 7.32, 33.24], [0.76, 7.32, 31.96], [1.67, 6.1, 31.96], [2.56, 6.1, 30.7], [7.06, 7.32, 30.69], [0.77, 7.33, 29.36], [1.65, 6.1, 29.39], [2.71, 6.07, 28.35], [7.02, 7.33, 28.15], [2.75, 1.2, 40.68], [3.43, 2.42, 40.92], [4.36, 2.42, 39.66], [5.24, 1.2, 39.64], [6.15, 1.2, 38.32], [3.46, 2.42, 38.34], [4.35, 2.42, 37.07], [5.26, 1.2, 37.07], [2.56, 1.2, 35.79], [3.46, 2.42, 35.79], [4.35, 2.42, 34.51], [5.26, 1.2, 34.51], [6.15, 1.2, 33.24], [3.46, 2.42, 33.24], [4.35, 2.42, 31.96], [5.26, 1.2, 31.96], [6.16, 1.2, 30.71], [3.46, 2.42, 30.69], [4.36, 2.42, 29.37], [5.24, 1.2, 29.4], [6.33, 1.21, 28.39], [3.47, 2.43, 28.16], [6.33, 1.2, 40.68], [7.01, 2.42, 40.92], [0.77, 2.42, 39.66], [1.65, 1.2, 39.64], [2.56, 1.2, 38.32], [7.05, 2.42, 38.34], [0.76, 2.42, 37.07], [1.67, 1.2, 37.07], [6.15, 1.2, 35.79], [7.05, 2.42, 35.79], [0.76, 2.42, 34.51], [1.67, 1.2, 34.51], [2.56, 1.2, 33.24], [7.05, 2.42, 33.24], [0.76, 2.42, 31.96], [1.67, 1.2, 31.96], [2.55, 1.2, 30.67], [7.06, 2.42, 30.69], [0.78, 2.42, 29.36], [1.66, 1.2, 29.38], [2.63, 1.24, 28.12], [7.0, 2.42, 28.12]], "relaxed_positions_A": [[4.72, 0.0, 7.08], [7.17, 1.25, 7.74], [0.01, 6.11, 7.74], [2.39, 0.0, 8.69], [6.0, 0.0, 8.41], [7.14, 3.68, 9.25], [4.88, 6.01, 9.23], [4.88, 1.34, 9.23], [2.31, 4.94, 9.78], [2.31, 2.41, 9.78], [7.06, 0.0, 10.01], [4.8, 3.68, 10.66], [1.18, 3.68, 10.6], [2.44, 0.0, 11.33], [0.13, 2.38, 11.44], [0.13, 4.97, 11.44], [4.7, 1.29, 12.05], [4.7, 6.06, 12.05], [2.38, 3.68, 12.06], [7.16, 0.0, 12.75], [3.59, 7.35, 12.83], [4.85, 3.67, 13.44], [2.46, 6.05, 13.56], [2.46, 1.29, 13.56], [7.11, 4.97, 14.18], [7.11, 2.38, 14.18], [4.72, 7.35, 14.3], [2.39, 3.67, 14.93], [5.98, 3.67, 14.93], [0.07, 7.35, 15.56], [4.85, 2.38, 15.68], [4.85, 4.97, 15.68], [2.33, 1.29, 16.3], [2.33, 6.05, 16.3], [7.11, 3.67, 16.42], [4.78, 7.35, 17.05], [1.2, 7.35, 17.05], [2.46, 3.67, 17.68], [0.07, 6.05, 17.8], [0.07, 1.29, 17.8], [4.72, 4.97, 18.42], [4.72, 2.38, 18.42], [2.33, 7.35, 18.54], [0.0, 3.67, 19.17], [3.59, 3.67, 19.17], [4.85, 7.35, 19.8], [2.46, 2.38, 19.92], [2.46, 4.97, 19.92], [7.11, 1.29, 20.54], [7.11, 6.05, 20.54], [4.72, 3.67, 20.66], [2.43, 0.02, 21.35], [6.0, 7.33, 21.27], [0.01, 3.73, 21.95], [4.89, 6.03, 22.03], [4.88, 1.24, 22.13], [2.22, 5.07, 22.76], [2.21, 2.43, 22.59], [0.03, 7.34, 22.71], [4.69, 3.62, 23.43], [1.13, 3.71, 23.47], [2.71, 0.36, 24.41], [7.08, 2.44, 24.16], [7.14, 4.96, 24.23], [4.8, 1.14, 25.63], [4.41, 5.89, 24.72], [2.31, 3.54, 24.85], [0.11, 0.08, 25.33], [3.65, 7.05, 25.94], [2.12, 6.01, 26.13], [2.03, 1.21, 26.68], [5.39, 6.19, 26.8], [2.75, 3.67, 40.61], [3.43, 4.9, 40.85], [4.36, 4.9, 39.6], [5.24, 3.67, 39.58], [6.15, 3.67, 38.26], [3.46, 4.9, 38.28], [4.35, 4.9, 37.0], [5.26, 3.67, 37.0], [2.56, 3.67, 35.72], [3.46, 4.9, 35.73], [4.35, 4.9, 34.45], [5.26, 3.67, 34.45], [6.15, 3.67, 33.17], [3.46, 4.9, 33.17], [4.35, 4.9, 31.89], [5.26, 3.67, 31.89], [6.16, 3.67, 30.63], [3.46, 4.9, 30.62], [4.38, 4.9, 29.32], [5.25, 3.67, 29.33], [6.33, 3.68, 28.27], [3.44, 4.9, 28.08], [6.33, 3.67, 40.61], [7.01, 4.9, 40.85], [0.77, 4.9, 39.6], [1.65, 3.67, 39.58], [2.56, 3.67, 38.26], [7.05, 4.9, 38.28], [0.76, 4.9, 37.0], [1.67, 3.67, 37.0], [6.15, 3.67, 35.72], [7.05, 4.9, 35.73], [0.76, 4.9, 34.45], [1.67, 3.67, 34.45], [2.56, 3.67, 33.17], [7.05, 4.9, 33.17], [0.76, 4.9, 31.89], [1.67, 3.67, 31.89], [2.56, 3.67, 30.63], [7.06, 4.9, 30.61], [0.76, 4.89, 29.27], [1.66, 3.67, 29.31], [2.76, 3.66, 28.28], [7.02, 4.9, 28.04], [2.75, 6.12, 40.61], [3.43, 7.35, 40.85], [4.36, 7.35, 39.6], [5.24, 6.12, 39.58], [6.15, 6.12, 38.26], [3.46, 7.35, 38.28], [4.35, 7.34, 37.0], [5.26, 6.12, 37.0], [2.56, 6.12, 35.72], [3.46, 7.35, 35.73], [4.35, 7.34, 34.45], [5.26, 6.12, 34.45], [6.15, 6.12, 33.17], [3.46, 7.35, 33.17], [4.35, 7.34, 31.89], [5.26, 6.12, 31.89], [6.15, 6.12, 30.61], [3.46, 7.35, 30.6], [4.37, 7.34, 29.31], [5.24, 6.12, 29.33], [6.21, 6.12, 28.11], [3.43, 7.33, 28.03], [6.33, 6.12, 40.61], [7.01, 7.35, 40.85], [0.77, 7.35, 39.6], [1.65, 6.12, 39.58], [2.56, 6.12, 38.26], [7.05, 7.35, 38.28], [0.76, 7.34, 37.0], [1.67, 6.12, 37.0], [6.15, 6.12, 35.72], [7.05, 7.35, 35.73], [0.76, 7.34, 34.45], [1.67, 6.12, 34.45], [2.56, 6.12, 33.17], [7.05, 7.35, 33.17], [0.76, 7.34, 31.89], [1.67, 6.12, 31.89], [2.56, 6.12, 30.63], [7.06, 7.35, 30.62], [0.77, 7.35, 29.29], [1.65, 6.12, 29.32], [2.71, 6.09, 28.29], [7.02, 7.36, 28.07], [2.75, 1.22, 40.61], [3.43, 2.45, 40.85], [4.36, 2.45, 39.6], [5.24, 1.22, 39.58], [6.15, 1.22, 38.26], [3.46, 2.45, 38.28], [4.35, 2.45, 37.0], [5.26, 1.22, 37.0], [2.56, 1.22, 35.72], [3.46, 2.45, 35.73], [4.35, 2.45, 34.45], [5.26, 1.22, 34.45], [6.15, 1.22, 33.17], [3.46, 2.45, 33.17], [4.35, 2.45, 31.89], [5.26, 1.22, 31.89], [6.16, 1.22, 30.64], [3.46, 2.45, 30.62], [4.35, 2.45, 29.29], [5.24, 1.22, 29.32], [6.33, 1.23, 28.31], [3.47, 2.46, 28.06], [6.33, 1.22, 40.61], [7.01, 2.45, 40.85], [0.77, 2.45, 39.6], [1.65, 1.22, 39.58], [2.56, 1.22, 38.26], [7.05, 2.45, 38.28], [0.76, 2.45, 37.0], [1.67, 1.22, 37.0], [6.15, 1.22, 35.72], [7.05, 2.45, 35.73], [0.76, 2.45, 34.45], [1.67, 1.22, 34.45], [2.56, 1.22, 33.17], [7.05, 2.45, 33.17], [0.76, 2.45, 31.89], [1.67, 1.22, 31.89], [2.56, 1.23, 30.6], [7.06, 2.45, 30.61], [0.78, 2.44, 29.28], [1.66, 1.22, 29.29], [2.64, 1.26, 28.05], [7.0, 2.45, 28.04]], "largest_force_eV_per_A": 0.195}, "notes_on_the_results": {"warnings": ["BaTiF₆'s bare levels, and so the dipole, are those of its partly filled plane, and may be far from a real surface's. So may the line-up, where the crystals hardly bond.", "The joined cell has rearranged, moving an atom of F in BaTiF₆ by 1.4 Å, and another search could end elsewhere."]}, "run_times": ["structure search with the learned potential PET-MAD and D3 (204 atoms): 827 s on 16 vCPUs (AMD EPYC).", "r²SCAN+rVV10 potentials and edges of a bulk crystal in our DFT code, 2 runs (2 to 8 atoms): 5 s each on 16 vCPUs (AMD EPYC).", "HSE06 band edges of a bulk crystal in our DFT code, 2 runs (2 to 8 atoms): 6 to 7 s each on 16 vCPUs (AMD EPYC).", "r²SCAN+rVV10 relaxation of a slab in our DFT code, 3 runs (72 to 204 atoms): 87 to 784 s each on 16 vCPUs (Intel Xeon).", "r²SCAN+rVV10 single point of a slab in our DFT code, 3 runs (72 to 204 atoms): 57 to 279 s each on 16 vCPUs (Intel Xeon)."]}